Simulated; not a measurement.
{"formula": "EuAu2AlSi", "space_group": "P4/nmm", "property": "orbital make-up of the electronic states", "method": {"name": "r²SCAN, with Löwdin's projections of the states", "program": "our DFT code", "known_error": "In our tests on 61 crystals, our DFT code and VASP agreed within 0.05 eV on a centre and 1 point on a share nine times in ten, but another choice of orbitals often changes a share by 10 to 60% of itself, and typically moves a centre by 0.1 eV, or by 0.3 for an early metal's d and 0.7 for a metal's p."}, "notes": ["Our DFT code projects the states on free atoms' orbitals, made orthogonal by Löwdin's method, and our own script averages over energy, so counts and shares are approximate.", "A shell's centre is the mean energy of the middle 80% of its filled states, over all its element's atoms, and its marks are the means around their 10% and 90% points. Its count includes its share of the bonds, so a formally empty shell has one too.", "Energies are from the Fermi level, and states are counted down to −12 eV, or −17 for Eu 5d, Al 3p and Si 3p. A shell may have gaps between its marks, so its centre is a mean and needn't be a level. Weight in a distant band can pull a mark far out, and the centre too.", "Densities of states are of both spins, and are converged to about 5%, except beside narrow peaks and in dips. Those at the Fermi level are averaged over about 0.1 eV, so beside a steep edge they take in its tail.", "The rest of the states lies in shells that aren't named, such as most elements' outer s, or in no orbital, as between the atoms. Most metals' empty p shells aren't projected on, so their neighbours' counts and shares take in part of that weight.", "The d shell of Eu is wide enough to take in part of the neighbours' states, so its weight in the filled states and at the Fermi level can be too high.", "These states are calculated without spin–orbit coupling, which would split Au 5d and Eu 4f.", "The remaining notes are on the crystal's structure and ground state.", "r²SCAN puts Eu's filled 4f levels too high, which narrows the gap of a compound of divalent Eu or closes it, and its volume can be 5% too small.", "r²SCAN can choose the wrong magnetic order in a metal."], "caution": "The crystal's structure or ground state is in some doubt; see the notes after the results.", "structure": {"origin_choice": 2, "cell": {"a": 4.344, "c": 10.501}, "sites": [["Eu", "2c", 0.25, 0.25, 0.2406], ["Au", "2a", 0.75, 0.25, 0], ["Au", "2c", 0.25, 0.25, 0.6346], ["Al", "2b", 0.75, 0.25, 0.5], ["Si", "2c", 0.25, 0.25, 0.8671]], "relaxed_in": "r²SCAN", "starting_structure": "a guess, made by putting other elements into another crystal's structure, and relaxing or resizing it with learned potentials"}, "values": {"filled_shells": {"Eu 5d": {"electrons_per_atom": 1.9, "centre_eV": -3.1, "lower_mark_eV": -8.3, "upper_mark_eV": -0.4}, "Eu 4f": {"electrons_per_atom": 6.8, "centre_eV": -0.36, "lower_mark_eV": -0.5, "upper_mark_eV": -0.2}, "Au 5d": {"electrons_per_atom": 9.5, "centre_eV": -5.51, "lower_mark_eV": -6.7, "upper_mark_eV": -3.8}, "Al 3p": {"electrons_per_atom": 2.3, "centre_eV": -3.26, "lower_mark_eV": -7.3, "upper_mark_eV": -0.5}, "Si 3p": {"electrons_per_atom": 3.0, "centre_eV": -3.49, "lower_mark_eV": -6.8, "upper_mark_eV": -0.6}}, "states_at_the_fermi_level_per_eV_per_atom": 0.5, "mean_states_per_eV_per_atom_in_ranges_from_the_fermi_level": {"−1.5 to 0 eV": 1.36, "−0.3 to 0 eV": 1.66, "0 to 0.3 eV": 0.4, "0 to 1.5 eV": 0.31}, "shares_at_the_fermi_level_percent": {"Eu 4f": 38, "Eu 5d": 17, "Si 3p": 15, "Al 3p": 13, "Au 5d": 7, "the rest": 10}, "states_at_the_fermi_level_per_eV_per_atom_of_its_element": {"Eu 5d": 0.43, "Eu 4f": 0.93, "Au 5d": 0.09, "Al 3p": 0.32, "Si 3p": 0.37}}, "ground_state": {"method": "r²SCAN", "program": "our DFT code", "energy_above_hull_meV_per_atom": 0, "magnetic_order": "antiferromagnetic"}, "notes_on_the_results": {"notes": ["Within 1.5 eV of the Fermi level the density of states, per eV and atom and averaged over about 0.1 eV, is highest (4.68) at −0.35 eV. It stays above half of that from −0.53 to −0.23 eV. Within 1.5 eV of the Fermi level it is lowest (0.21) at +1.40 eV.", "The remaining notes are on the crystal's structure and ground state.", "Spin–orbit coupling takes the ground state's density of states at the Fermi level from 0.50 to 0.67 per eV per atom. So large a change may come from a sharp peak, and is then unreliable."]}, "run_times": {"this_property": ["Our DFT code, r²SCAN single point with density of states (20 atoms, 144 k-points, 847-point k-mesh for the density of states, spin-polarised): 99 s on 16 vCPUs (AMD EPYC)."]}}